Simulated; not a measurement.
{"series": "The ideal strength of fluorite-type crystals in shear on (1 1 1) along [1 -1 0]", "what_changes": "the crystal", "about": "These values are gathered from the members' own records, and the series may have further members that aren't given here. A pair of members is compared in the methods that have both. The methods disagree on it if two put it in opposite orders, each by more than any stated margin, and it's otherwise too close to tell if one is within that margin. Signs are counted likewise. A percentage is null where the mean size is within the margin. Agreement between methods doesn't show that they're right.", "quantities": [{"quantity": "the peak stress, in GPa", "methods_and_checks": ["The ideal strength is the first peak of the true stress against the engineering strain, along a path that keeps the cell's periodicity and the symmetry that the load leaves. It is an upper bound for a crystal with no defects, and real ones usually fail far below it. Each functional followed its own path in VASP 6.6.1 (a patched build). On the cases calculated so far, the main method missed its check against published measurements, most of them taken from abstracts or at second hand: a crystal's lowest limit in shear differed from the stress at an indenter's first pop-in by 38% (1.9 GPa) at the median of 22 crystals, and was the higher in 12, and the order was right in 83% of the pairs whose measurements differ by over 30%."], "members": [{"member": "fluorite-type CoSi2", "note": "In r²SCAN the path becomes unstable at about 10.9% strain and 6.1 GPa, which is 28% of its highest stress, by a soft phonon at q = (0.5, -0.5, -0.5). Beyond that the crystal would leave this path. It may fail there, or turn into a less symmetric form that carries more, which wasn't followed.", "r2SCAN": 21.5, "PBEsol": 17.7, "RPBE": 16.7}, {"member": "fluorite-type PtAl2", "note": "In r²SCAN the path becomes unstable at about 9.2% strain and 2.94 GPa, which is 91% of its highest stress, by a soft phonon at q = (0.5, -0.5, -0.5). Beyond that the crystal would leave this path. It may fail there, or turn into a less symmetric form that carries more, which wasn't followed.", "r2SCAN": 3.23, "PBEsol": 2.96, "RPBE": 2.74}], "agreement": {"margin": 0.2, "all methods": {"on_each_member's_sign": {"agree": 2, "disagree": 0}, "on_each_pair's_order": {"agree": 1, "disagree": 0}}, "PBEsol against r2SCAN": {"on_each_member's_sign": {"agree": 2, "disagree": 0}, "on_each_pair's_order": {"agree": 1, "disagree": 0}, "mean_difference": -2.04, "mean_absolute_difference_as_percent_of_the_mean_size": 16.5, "mean_absolute_difference_in_changes_between_members_as_percent_of_their_mean_size": 19.3}, "RPBE against r2SCAN": {"on_each_member's_sign": {"agree": 2, "disagree": 0}, "on_each_pair's_order": {"agree": 1, "disagree": 0}, "mean_difference": -2.65, "mean_absolute_difference_as_percent_of_the_mean_size": 21.4, "mean_absolute_difference_in_changes_between_members_as_percent_of_their_mean_size": 23.6}}}, {"quantity": "the strain at the peak, in per cent", "methods_and_checks": ["The ideal strength is the first peak of the true stress against the engineering strain, along a path that keeps the cell's periodicity and the symmetry that the load leaves. It is an upper bound for a crystal with no defects, and real ones usually fail far below it. Each functional followed its own path in VASP 6.6.1 (a patched build). On the cases calculated so far, the main method missed its check against published measurements, most of them taken from abstracts or at second hand: a crystal's lowest limit in shear differed from the stress at an indenter's first pop-in by 38% (1.9 GPa) at the median of 22 crystals, and was the higher in 12, and the order was right in 83% of the pairs whose measurements differ by over 30%."], "members": [{"member": "fluorite-type CoSi2", "note": "In r²SCAN the path becomes unstable at about 10.9% strain and 6.1 GPa, which is 28% of its highest stress, by a soft phonon at q = (0.5, -0.5, -0.5). Beyond that the crystal would leave this path. It may fail there, or turn into a less symmetric form that carries more, which wasn't followed.", "r2SCAN": 36.8, "PBEsol": 33.7, "RPBE": 35.0}, {"member": "fluorite-type PtAl2", "note": "In r²SCAN the path becomes unstable at about 9.2% strain and 2.94 GPa, which is 91% of its highest stress, by a soft phonon at q = (0.5, -0.5, -0.5). Beyond that the crystal would leave this path. It may fail there, or turn into a less symmetric form that carries more, which wasn't followed.", "r2SCAN": 11.4, "PBEsol": 11.3, "RPBE": 11.4}], "agreement": {"margin": 2.0, "all methods": {"on_each_member's_sign": {"agree": 2, "disagree": 0}, "on_each_pair's_order": {"agree": 1, "disagree": 0}}, "PBEsol against r2SCAN": {"on_each_member's_sign": {"agree": 2, "disagree": 0}, "on_each_pair's_order": {"agree": 1, "disagree": 0}, "mean_difference": -1.6, "mean_absolute_difference_as_percent_of_the_mean_size": 6.6, "mean_absolute_difference_in_changes_between_members_as_percent_of_their_mean_size": 11.8}, "RPBE against r2SCAN": {"on_each_member's_sign": {"agree": 2, "disagree": 0}, "on_each_pair's_order": {"agree": 1, "disagree": 0}, "mean_difference": -0.9, "mean_absolute_difference_as_percent_of_the_mean_size": 3.7, "mean_absolute_difference_in_changes_between_members_as_percent_of_their_mean_size": 7.1}}}]}